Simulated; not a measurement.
{"formula": "Y2TaB6", "space_group": "P6/mmm", "property": "plasma frequency and Fermi velocity", "method": {"name": "r²SCAN", "program": "The DFT code and BoltzTraP2 26.3.1", "known_error": "In our tests on 28 metals, its plasma frequencies missed the measured ones by 13% in the median and were mostly too high, most of all in the magnets Fe and FeSn, at 1.7 and 2.6 times the measured."}, "notes": ["BoltzTraP2 interpolated the bands from 190 irreducible k-points. The sums over the Fermi surface are at 300 K, without spin–orbit coupling. The plasma frequency is Drude's, unscreened. All electrons are taken to have one mean free path λ, which isn't calculated. Correlations that make electrons heavier are left out."], "structure": {"cell": {"a": 5.583, "c": 3.635}, "sites": [["Y", "2c", "1/3", "2/3", 0], ["Ta", "1a", 0, 0, 0], ["B", "6k", 0.3183, 0, 0.5]], "relaxed_in": "r²SCAN", "starting_structure": "a guess, made by putting other elements into a known structure and scaling its cell"}, "values": {"plasma_frequency_eV": 4.66, "rms_fermi_velocity_1e5_m_per_s": 6.77, "resistivity_times_mean_free_path_1e-16_ohm_m2": 16.3, "lowest_plasma_frequency_eV": 4.49, "highest_plasma_frequency_eV": 4.98, "resistivity_times_mean_free_path_along_best_axis_1e-16_ohm_m2": 16.0, "resistivity_times_mean_free_path_along_worst_axis_1e-16_ohm_m2": 16.5}, "ground_state": {"method": "r²SCAN", "program": "dft", "energy_above_hull_meV_per_atom": 24, "magnetic_order": "none"}, "notes_on_the_results": {"notes": ["The plasma frequency is 4.49 eV in the ab plane and 4.98 along c, with a root mean square of 4.66. On their own k-mesh, these sums have 0.20 states per eV and atom at the Fermi level.", "The resistivity times λ is 16.5 × 10⁻¹⁶ Ω m² in the ab plane and 16.0 along c, with a harmonic mean of 16.3."]}, "run_times": {"this_property": ["r²SCAN single point with band energies, 2 runs (9 atoms, 539 k-points): 8 s (bands at 84 k-points) and 12 s (bands at 190 k-points) on 4 vCPUs (AMD EPYC).", "r²SCAN single point with band energies (9 atoms, 539 k-points, bands at 320 k-points): 6 s on 16 vCPUs (AMD EPYC).", "BoltzTraP2, band interpolation and Boltzmann transport, 2 runs (9 atoms, 4 bands): 5 s (84 irreducible k-points) and 6 s (190 irreducible k-points) on 4 vCPUs (AMD EPYC).", "Together these used 3.7 vCPU-minutes."]}}